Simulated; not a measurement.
{"material": "P-62m TaN(10-10) on R-3m Bi₂Te₃(0001)", "family": "metals on semiconductors and insulators", "design": {"substrate": "Bi2Te3", "film": "TaN", "fit": 1}, "method": "One abrupt interface between two stoichiometric slabs in vacuum, at 0 K, with the film strained to the substrate. Indices are on the axes of each space group's standard setting. Each crystal was relaxed beforehand in r²SCAN+rVV10 in VASP. The learned potential PET-MAD ranked its faces and endings, and with D3 chose the arrangement, and but for magnetic metals and some other magnets set the film's thinning and inner displacements and each slab's far face, which DFT holds as they are. r²SCAN+rVV10 in our DFT code (PAW, 480 eV, dipole correction) relaxed up to 6 Å on each side of the interface, and the same atoms of each slab alone, for up to three pairs of endings. The values are those of the pair with the highest work of separation less the cost of its two cuts, which is the potential's less what the bare slabs gain in DFT. Band edges are those of the unstrained bulk crystals in HSE06, plus any spin–orbit shift, lined up by the atoms' potentials in each slab's middle, and followed to the interface along any field there. The spin–orbit shifts of Bi₂Te₃ are HSE06's own, on that build. They're how far the whole zone's edges move, against the mean potential, when the coupling is turned on.", "check_against_measurements": {"summary": "The barriers were compared with published measurements on 249 pairs, whatever face was measured and with a pair's two barriers related by its measured gap, and were 0.45 eV off for electrons and 0.53 for holes (root mean square), with the largest misses on wide gaps. Their differences between two substrates under one metal beat predicting none, though for electrons only narrowly without the gaps of over 5 eV, but those between two metals on one substrate didn't: they were 0.44 eV off against 0.38, though 70% of those measured at 0.2 eV or more had the right sign. The works were compared with those of 62 pairs, mostly from liquid drops on ceramics or glass and then raised by 28% (the median by which the solid metals' calculated surface energies exceed their liquids' measured surface tensions), and were 0.76 J/m² too high on average, most of all on nitrides, SiC and diamond, and their differences were worse than predicting none (1.04 against 0.54 J/m²). The dipole is unchecked. Where two metals' barriers were calculated to differ by 0.65 eV or more, the measured difference was typically a third of that, so a ranking of metals is the calculation's, and may not hold in real contacts. The 25 electron barriers that were calculated at 0.6 eV or less, with 1.5 eV or more for holes, were 0.5 eV too low on average. About a fifth of the library was added after this comparison: most of its magnets, ordered alloys and semimetals, every crystal of over 24 atoms, and those with Pr, Nd or a noble gas. Eleven electron barriers with those metals, seven of them Cr's, were then 0.77 eV off, or 0.43 without Cr on BN, which was 2.2 eV too low. Three more were stopped unfinished.", "properties": {"electron barrier": {"bar": "missed, with an error in a change of substrate of 0.63 eV, against a bar of 0.40 and 1.31 for predicting no change", "least_change_taken_as_resolved": "0.65 eV"}, "hole barrier": {"bar": "missed, with an error in a change of substrate of 0.80 eV, against a bar of 0.40 and 1.71 for predicting no change", "least_change_taken_as_resolved": "0.8 eV"}}, "failed": {"a barrier's change between two metals on one substrate": "an error of 0.44 eV, against a bar of 0.40 and 0.38 for predicting no change", "work of separation": "an error in a change of 1.04 J/m², against a bar of 0.45 and 0.54 for predicting no change"}}, "known_limit": "Against measurements of liquid metals on crystals with a gap, this method's works of separation did worse than predicting no change. They are those of ideal, clean faces, and can be many times the measured ones, above all on diamond, SiC and nitrides. Our DFT code often warns that a k-mesh, which is shifted off Γ, lacks the crystal's symmetry. For 107 bulk crystals with that warning, the HSE06 gaps were within 0.1 eV of VASP's. Its effect on the slabs is untested.", "warnings": ["Nothing tests how far the two crystals would react in time, or whether this interface could be grown. Other faces, endings or oxygen contents can give very different values."], "caution": "Some of these results are doubtful; see the notes after them.", "substrate": {"formula": "Bi2Te3", "space_group": "R-3m", "lattice_lengths_A": [4.393, 4.393, 31.582], "face": "(0001)", "cells_in_the_ending": 1, "outer_planes_before_relaxing": "Te, Bi at 1.7 Å", "on_the_relaxed_bare_face": "each element's outermost atom lies at a depth of 0.0 Å for Te and 1.7 Å for Bi", "hse06_gap_eV": 0.08, "r2scan_rvv10_gap_without_spin_orbit_coupling_eV": 0.72, "spin_orbit_coupling_included": true, "bare_ionisation_energy_eV": 5.3, "bare_electron_affinity_eV": 5.21}, "film": {"formula": "TaN", "space_group": "P-62m", "lattice_lengths_A": [5.193, 5.193, 2.905], "face": "(10-10)", "cells_in_the_ending": 1, "outer_planes_before_relaxing": "TaN, TaN at 1.4 Å, TaN at 3.0 Å", "on_the_relaxed_bare_face": "each element's outermost atom lies at a depth of 0.0 Å for Ta and 0.1 Å for N", "note": "The lattice lengths are the unstrained crystal's, and the bare levels the strained film's.", "bare_work_function_eV": 4.66}, "fit": "7 cells of TaN(10-10) on 6 of Bi₂Te₃(0001), with [1-21-6] along [10-10], in 100.3 Å² and 216 atoms; the film is strained by −1.0% and −4.1% in the plane and +2.2% along its normal", "values": {"electron_barrier_eV": null, "hole_barrier_eV": null, "work_of_separation_J_per_m2": 1.5, "shortest_distance_across_A": 2.71, "interface_dipole_eV": null}, "standard_errors": {"electron_barrier_eV": null, "hole_barrier_eV": null, "interface_dipole_eV": null}, "definitions": {"electron_barrier_eV": "The substrate's conduction edge less the Fermi level.", "hole_barrier_eV": "The Fermi level less the substrate's valence edge.", "work_of_separation_J_per_m2": "The energy to part the interface into two relaxed slabs, with the film still strained.", "shortest_distance_across_A": "The shortest distance between an atom of the substrate and one of the film.", "interface_dipole_eV": "How far joining raises the film's levels against the substrate's, from where a common vacuum level puts them.", "standard_errors": "Rough allowances for tied endings, a field in a slab, charge in r²SCAN's bands or a semimetal's gap on the k-mesh. They aren't statistical, and leave out the method's own error."}, "search": ["the learned potential PET-MAD, with D3's dispersion, relaxed 48 placings of 3 pairs of endings, and has a work of separation of 1.66 J/m² for this one", "Bi₂Te₃ ends, before relaxing and in one cell of its face, in Te, Bi at 1.7 Å", "TaN ends, before relaxing and in one cell of its face, in TaN, TaN at 1.4 Å, TaN at 3.0 Å"], "other_endings": null, "bonding": "shortest distance across 2.71 Å (Ta–Te, the film's atom first); contacts within 1.17 times their covalent radii and 0.7 Å of both atoms' shortest: Ta–Te 9.0 per nm² at 2.71–3.04 Å, Ta–Bi 2.0 per nm² at 3.17–3.19 Å", "structure": {"cell_A": [[0.0, 7.609, 0.0], [-13.18, 0.0, 0.0], [0.0, 0.0, 57.6]], "symbols": "Te Bi Te Bi Te Te Bi Te Bi Te Te Bi Te Bi Te Te Bi Te Bi Te Te Bi Te Bi Te Te Bi Te Bi Te Te Bi Te Bi Te Te Bi Te Bi Te Te Bi Te Bi Te Te Bi Te Bi Te Te Bi Te Bi Te Te Bi Te Bi Te Te Bi Te Bi Te Te Bi Te Bi Te Te Bi Te Bi Te Te Bi Te Bi Te Te Bi Te Bi Te Te Bi Te Bi Te Ta N Ta N N Ta Ta N Ta N N Ta Ta N Ta N N Ta Ta N Ta N N Ta Ta N Ta N N Ta Ta N Ta N N Ta Ta N Ta N N Ta Ta N Ta N N Ta Ta N Ta N N Ta Ta N Ta N N Ta Ta N Ta N N Ta Ta N Ta N N Ta Ta N Ta N N Ta Ta N Ta N N Ta Ta N Ta N N Ta Ta N Ta N N Ta Ta N Ta N N Ta Ta N Ta N N Ta Ta N Ta N N Ta Ta N Ta N N Ta Ta N Ta N N Ta", "substrate_atoms": 90, "positions_from_the_learned_potential_A": [[-8.78, 0.0, 7.12], [-6.58, 1.27, 8.83], [-8.78, 2.54, 10.89], [-8.79, 0.0, 12.93], [-6.59, 1.27, 14.65], [-8.79, 2.54, 17.66], [-6.59, 3.8, 19.38], [-6.59, 1.27, 21.42], [-8.79, 2.54, 23.46], [-6.59, 3.8, 25.18], [-6.59, 1.27, 28.19], [-8.79, 2.54, 29.91], [-8.81, 0.02, 32.02], [-6.49, 1.21, 33.96], [-8.76, 2.5, 35.58], [-10.98, 3.81, 7.12], [-8.78, 5.08, 8.83], [-10.98, 6.34, 10.89], [-10.98, 3.8, 12.93], [-8.79, 5.07, 14.65], [-10.98, 6.34, 17.66], [-8.79, 7.61, 19.38], [-8.79, 5.07, 21.42], [-10.98, 6.34, 23.46], [-8.79, 7.61, 25.18], [-8.79, 5.07, 28.19], [-10.98, 6.34, 29.91], [-11.02, 3.77, 32.03], [-8.84, 4.99, 33.75], [-10.68, 6.52, 36.05], [-4.39, 0.0, 7.12], [-2.19, 1.27, 8.83], [-4.39, 2.54, 10.89], [-4.39, 0.0, 12.93], [-2.2, 1.27, 14.65], [-4.39, 2.54, 17.66], [-2.2, 3.8, 19.38], [-2.2, 1.27, 21.42], [-4.39, 2.54, 23.46], [-2.2, 3.8, 25.18], [-2.2, 1.27, 28.19], [-4.39, 2.54, 29.91], [-4.43, 0.03, 31.91], [-2.21, 1.38, 33.85], [-4.38, 2.72, 35.55], [-6.58, 3.81, 7.12], [-4.39, 5.08, 8.83], [-6.59, 6.34, 10.89], [-6.59, 3.8, 12.93], [-4.39, 5.07, 14.65], [-6.59, 6.34, 17.66], [-4.39, 7.61, 19.38], [-4.39, 5.07, 21.42], [-6.59, 6.34, 23.46], [-4.39, 7.61, 25.18], [-4.39, 5.07, 28.19], [-6.59, 6.34, 29.91], [-6.55, 3.79, 32.12], [-4.2, 5.19, 33.92], [-6.55, 6.05, 35.71], [-13.17, 0.0, 7.12], [-10.98, 1.27, 8.83], [-13.18, 2.54, 10.89], [-13.18, 0.0, 12.93], [-10.98, 1.27, 14.65], [-13.18, 2.54, 17.66], [-10.98, 3.8, 19.38], [-10.98, 1.27, 21.42], [-13.18, 2.54, 23.46], [-10.98, 3.8, 25.18], [-10.98, 1.27, 28.19], [-0.0, 2.54, 29.91], [-0.01, 7.58, 31.96], [-11.09, 1.19, 33.9], [-0.13, 2.16, 35.93], [-2.19, 3.81, 7.12], [-13.17, 5.08, 8.83], [-2.19, 6.34, 10.89], [-2.2, 3.8, 12.93], [-0.0, 5.07, 14.65], [-2.2, 6.34, 17.66], [-0.0, 7.61, 19.38], [-0.0, 5.07, 21.42], [-2.2, 6.34, 23.46], [-0.0, 7.61, 25.18], [-13.18, 5.07, 28.19], [-2.2, 6.34, 29.91], [-2.2, 3.79, 31.91], [-0.78, 5.0, 35.54], [-3.03, 7.1, 36.21], [-0.37, 4.78, 50.48], [-1.8, 6.0, 50.33], [-12.61, 2.06, 48.94], [-12.89, 4.2, 48.69], [-1.58, 5.82, 47.62], [-1.35, 3.72, 47.35], [-11.67, 3.15, 45.82], [-13.18, 4.45, 45.83], [-1.33, 3.71, 44.3], [-1.56, 5.79, 44.01], [-12.86, 4.18, 43.02], [-3.22, 5.33, 42.75], [-0.37, 4.76, 41.19], [-1.88, 6.08, 41.26], [-12.65, 2.08, 39.71], [-12.86, 4.18, 39.32], [-1.57, 5.82, 38.54], [-1.43, 3.8, 38.18], [-11.67, 6.95, 50.48], [-13.1, 0.57, 50.33], [-10.73, 4.23, 48.94], [-11.01, 6.38, 48.69], [-12.87, 0.38, 47.62], [-12.64, 5.89, 47.35], [-9.79, 5.32, 45.82], [-11.3, 6.62, 45.83], [-12.63, 5.88, 44.3], [-12.85, 0.36, 44.01], [-10.97, 6.34, 43.03], [-1.34, 7.51, 42.76], [-11.66, 6.94, 41.22], [-0.0, 0.65, 41.24], [-10.77, 4.25, 39.71], [-10.99, 6.34, 39.38], [-12.88, 0.36, 38.47], [-12.73, 5.95, 38.18], [-2.26, 2.6, 50.48], [-3.68, 3.83, 50.33], [-1.31, 7.49, 48.94], [-1.59, 2.03, 48.69], [-3.46, 3.64, 47.62], [-3.23, 1.54, 47.35], [-0.38, 0.97, 45.82], [-1.88, 2.28, 45.83], [-3.22, 1.53, 44.3], [-3.44, 3.62, 44.01], [-1.56, 2.0, 43.02], [-5.1, 3.16, 42.75], [-2.24, 2.59, 41.2], [-3.77, 3.9, 41.23], [-1.34, 7.51, 39.71], [-1.57, 1.99, 39.33], [-3.44, 3.67, 38.45], [-3.3, 1.61, 38.21], [-6.02, 5.86, 50.48], [-7.45, 7.09, 50.33], [-5.08, 3.14, 48.94], [-5.36, 5.29, 48.69], [-7.22, 6.9, 47.62], [-7.0, 4.8, 47.35], [-4.14, 4.23, 45.82], [-5.65, 5.54, 45.83], [-6.98, 4.79, 44.3], [-7.21, 6.88, 44.01], [-5.33, 5.26, 43.02], [-8.86, 6.42, 42.75], [-6.0, 5.85, 41.2], [-7.52, 7.16, 41.24], [-5.09, 3.16, 39.67], [-5.33, 5.28, 39.32], [-7.24, 6.94, 38.48], [-7.1, 4.9, 38.26], [-4.14, 0.43, 50.48], [-5.56, 1.66, 50.33], [-3.2, 5.32, 48.94], [-3.48, 7.46, 48.69], [-5.34, 1.47, 47.62], [-5.11, 6.98, 47.35], [-2.26, 6.41, 45.82], [-3.76, 0.1, 45.83], [-5.1, 6.97, 44.3], [-5.32, 1.45, 44.01], [-3.44, 7.43, 43.03], [-6.98, 0.99, 42.75], [-4.13, 0.42, 41.22], [-5.64, 1.74, 41.22], [-3.22, 5.34, 39.71], [-3.46, 7.44, 39.37], [-5.35, 1.45, 38.43], [-5.18, 7.04, 38.16], [-7.9, 3.69, 50.48], [-9.33, 4.92, 50.33], [-6.96, 0.97, 48.94], [-7.24, 3.11, 48.69], [-9.11, 4.73, 47.62], [-8.88, 2.63, 47.35], [-6.02, 2.06, 45.82], [-7.53, 3.36, 45.83], [-8.87, 2.62, 44.3], [-9.09, 4.71, 44.01], [-7.21, 3.08, 43.03], [-10.75, 4.25, 42.75], [-7.88, 3.67, 41.21], [-9.4, 4.97, 41.23], [-6.97, 0.98, 39.7], [-7.19, 3.09, 39.32], [-9.12, 4.74, 38.44], [-8.98, 2.7, 38.31], [-9.79, 1.52, 50.48], [-11.21, 2.74, 50.33], [-8.85, 6.41, 48.94], [-9.12, 0.94, 48.69], [-10.99, 2.55, 47.62], [-10.76, 0.46, 47.35], [-7.91, 7.49, 45.82], [-9.41, 1.19, 45.83], [-10.75, 0.44, 44.3], [-10.97, 2.53, 44.01], [-9.09, 0.91, 43.03], [-12.64, 2.08, 42.75], [-9.78, 1.5, 41.22], [-11.3, 2.82, 41.23], [-8.87, 6.42, 39.73], [-9.1, 0.9, 39.35], [-11.01, 2.54, 38.43], [-10.85, 0.51, 38.28]], "relaxed_positions_A": [[-8.78, 0.0, 7.12], [-6.58, 1.27, 8.83], [-8.78, 2.54, 10.89], [-8.79, 0.0, 12.93], [-6.59, 1.27, 14.65], [-8.79, 2.54, 17.66], [-6.59, 3.8, 19.38], [-6.59, 1.27, 21.42], [-8.79, 2.54, 23.46], [-6.59, 3.8, 25.18], [-6.59, 1.27, 28.19], [-8.79, 2.54, 29.91], [-8.82, 0.04, 32.03], [-6.51, 1.22, 33.84], [-8.77, 2.43, 35.6], [-10.98, 3.81, 7.12], [-8.78, 5.08, 8.83], [-10.98, 6.34, 10.89], [-10.98, 3.8, 12.93], [-8.79, 5.07, 14.65], [-10.98, 6.34, 17.66], [-8.79, 7.61, 19.38], [-8.79, 5.07, 21.42], [-10.98, 6.34, 23.46], [-8.79, 7.61, 25.18], [-8.79, 5.07, 28.19], [-10.98, 6.34, 29.91], [-10.95, 3.83, 32.11], [-8.73, 4.95, 33.78], [-10.57, 6.62, 36.11], [-4.39, 0.0, 7.12], [-2.19, 1.27, 8.83], [-4.39, 2.54, 10.89], [-4.39, 0.0, 12.93], [-2.2, 1.27, 14.65], [-4.39, 2.54, 17.66], [-2.2, 3.8, 19.38], [-2.2, 1.27, 21.42], [-4.39, 2.54, 23.46], [-2.2, 3.8, 25.18], [-2.2, 1.27, 28.19], [-4.39, 2.54, 29.91], [-4.43, -0.01, 31.9], [-2.3, 1.32, 33.8], [-4.32, 2.76, 35.46], [-6.58, 3.81, 7.12], [-4.39, 5.08, 8.83], [-6.59, 6.34, 10.89], [-6.59, 3.8, 12.93], [-4.39, 5.07, 14.65], [-6.59, 6.34, 17.66], [-4.39, 7.61, 19.38], [-4.39, 5.07, 21.42], [-6.59, 6.34, 23.46], [-4.39, 7.61, 25.18], [-4.39, 5.07, 28.19], [-6.59, 6.34, 29.91], [-6.56, 3.79, 32.03], [-3.5, 5.21, 34.1], [-6.19, 6.11, 35.69], [-13.17, 0.0, 7.12], [-10.98, 1.27, 8.83], [-13.18, 2.54, 10.89], [-13.18, 0.0, 12.93], [-10.98, 1.27, 14.65], [-13.18, 2.54, 17.66], [-10.98, 3.8, 19.38], [-10.98, 1.27, 21.42], [-13.18, 2.54, 23.46], [-10.98, 3.8, 25.18], [-10.98, 1.27, 28.19], [0.0, 2.54, 29.91], [-0.02, 7.58, 31.91], [-11.16, 1.21, 34.03], [-0.34, 2.42, 35.97], [-2.19, 3.81, 7.12], [-13.17, 5.08, 8.83], [-2.19, 6.34, 10.89], [-2.2, 3.8, 12.93], [0.0, 5.07, 14.65], [-2.2, 6.34, 17.66], [0.0, 7.61, 19.38], [0.0, 5.07, 21.42], [-2.2, 6.34, 23.46], [0.0, 7.61, 25.18], [-13.18, 5.07, 28.19], [-2.2, 6.34, 29.91], [-2.14, 3.78, 31.85], [-0.46, 5.22, 35.34], [-2.82, 7.39, 36.42], [-0.33, 5.12, 50.45], [-1.75, 6.34, 50.3], [-12.57, 2.4, 48.92], [-12.85, 4.54, 48.67], [-1.53, 6.16, 47.59], [-1.3, 4.06, 47.33], [-11.63, 3.49, 45.8], [-13.13, 4.79, 45.81], [-1.29, 4.05, 44.28], [-1.51, 6.13, 43.98], [-12.81, 4.51, 42.99], [-3.18, 5.68, 42.73], [-0.33, 5.11, 41.16], [-1.85, 6.43, 41.24], [-12.59, 2.41, 39.71], [-12.78, 4.49, 39.33], [-1.49, 6.12, 38.53], [-1.32, 4.08, 38.17], [-11.63, 7.29, 50.45], [-13.05, 0.91, 50.3], [-10.68, 4.57, 48.92], [-10.96, 6.72, 48.67], [-12.83, 0.72, 47.59], [-12.6, 6.23, 47.33], [-9.75, 5.66, 45.8], [-11.25, 6.96, 45.81], [-12.59, 6.22, 44.28], [-12.81, 0.7, 43.98], [-10.93, 6.68, 43.0], [-1.3, 7.85, 42.74], [-11.63, 7.29, 41.18], [0.03, 0.99, 41.23], [-10.7, 4.58, 39.71], [-10.91, 6.66, 39.37], [-12.81, 0.66, 38.47], [-12.62, 6.25, 38.18], [-2.21, 2.94, 50.45], [-3.64, 4.17, 50.3], [-1.27, 7.83, 48.92], [-1.55, 2.37, 48.67], [-3.41, 3.98, 47.59], [-3.19, 1.88, 47.33], [-0.33, 1.31, 45.8], [-1.84, 2.62, 45.81], [-3.17, 1.87, 44.28], [-3.4, 3.96, 43.98], [-1.51, 2.34, 43.0], [-5.06, 3.5, 42.73], [-2.21, 2.94, 41.17], [-3.73, 4.25, 41.22], [-1.28, 7.84, 39.72], [-1.5, 2.31, 39.34], [-3.37, 4.0, 38.43], [-3.23, 1.93, 38.19], [-5.98, 6.21, 50.45], [-7.4, 7.43, 50.3], [-5.04, 3.48, 48.92], [-5.31, 5.63, 48.67], [-7.18, 7.24, 47.59], [-6.95, 5.14, 47.33], [-4.1, 4.57, 45.8], [-5.6, 5.88, 45.81], [-6.94, 5.13, 44.28], [-7.16, 7.22, 43.98], [-5.28, 5.6, 42.99], [-8.83, 6.76, 42.74], [-5.98, 6.2, 41.16], [-7.49, 7.51, 41.24], [-5.04, 3.5, 39.7], [-5.26, 5.58, 39.33], [-7.18, 7.24, 38.49], [-7.02, 5.19, 38.22], [-4.09, 0.77, 50.45], [-5.52, 2.0, 50.3], [-3.15, 5.66, 48.92], [-3.43, 7.8, 48.67], [-5.3, 1.81, 47.59], [-5.07, 7.32, 47.33], [-2.21, 6.75, 45.8], [-3.72, 0.44, 45.81], [-5.06, 7.31, 44.28], [-5.28, 1.79, 43.98], [-3.4, 7.77, 43.01], [-6.94, 1.33, 42.73], [-4.09, 0.77, 41.18], [-5.61, 2.09, 41.22], [-3.17, 5.67, 39.72], [-3.39, 7.76, 39.38], [-5.3, 1.77, 38.44], [-5.11, 7.35, 38.17], [-7.86, 4.03, 50.45], [-9.29, 5.26, 50.3], [-6.92, 1.31, 48.92], [-7.2, 3.45, 48.67], [-9.06, 5.07, 47.59], [-8.83, 2.97, 47.33], [-5.98, 2.4, 45.8], [-7.49, 3.7, 45.81], [-8.82, 2.96, 44.28], [-9.04, 5.05, 43.98], [-7.16, 3.42, 43.0], [-10.71, 4.59, 42.73], [-7.86, 4.02, 41.18], [-9.37, 5.33, 41.23], [-6.93, 1.32, 39.71], [-7.12, 3.41, 39.36], [-9.04, 5.05, 38.47], [-8.86, 3.01, 38.25], [-9.74, 1.86, 50.45], [-11.17, 3.08, 50.3], [-8.8, 6.75, 48.92], [-9.08, 1.28, 48.67], [-10.94, 2.89, 47.59], [-10.72, 0.8, 47.33], [-7.86, 7.83, 45.8], [-9.37, 1.53, 45.81], [-10.7, 0.79, 44.28], [-10.93, 2.87, 43.98], [-9.04, 1.25, 43.01], [-12.59, 2.42, 42.73], [-9.74, 1.86, 41.19], [-11.26, 3.16, 41.22], [-8.82, 6.76, 39.73], [-9.03, 1.22, 39.36], [-10.94, 2.86, 38.45], [-10.75, 0.83, 38.23]], "largest_force_eV_per_A": 0.063}, "notes_on_the_results": {"warnings": ["Spin–orbit coupling may close or invert Bi₂Te₃'s gap, so its edges may be out by a few tenths of an eV.", "The Fermi level has reached r²SCAN's own conduction band, whose carriers hold it back, so the barriers are less sure. The edges are read just behind the relaxed atoms.", "The joined cell has rearranged, moving an atom of Bi in Bi₂Te₃ by 1.4 Å, and another search could end elsewhere.", "The crystals have begun to react or mix, and the values include that. These atoms have lost at least half of their shortest bonds to their own crystal, and are bonded to the other: 1 Bi of Bi₂Te₃ (from Te to Ta).", "The comparison with measurements had no search of the whole zone, and took every spin–orbit shift from r²SCAN, so it doesn't test how the edges of Bi₂Te₃ are found here."], "why_null": "Values of electron_barrier_eV, hole_barrier_eV, interface_dipole_eV and other_endings that aren't known to be sound are left out."}, "run_times": ["structure search with the learned potential PET-MAD and D3 (216 atoms): 370 s on 16 vCPUs (Intel Xeon).", "r²SCAN+rVV10 potentials and edges of a bulk crystal in our DFT code (5 atoms): 7 s on 16 vCPUs (AMD EPYC).", "HSE06 band edges of a bulk crystal in our DFT code (5 atoms): 10 s on 16 vCPUs (AMD EPYC).", "r²SCAN+rVV10 relaxation of a slab in our DFT code, 8 runs (90 to 216 atoms): 95 to 3,858 s each on 16 vCPUs (AMD EPYC, Intel Xeon).", "r²SCAN+rVV10 single point of a slab in our DFT code, 3 runs (216 atoms): 599 to 696 s each on 60 vCPUs (AMD EPYC).", "r²SCAN+rVV10 single point of a slab in our DFT code, 4 runs (90 to 126 atoms): 107 to 184 s each on 16 vCPUs (AMD EPYC).", "HSE06 band edges of Bi₂Te₃, at listed points and over the zone, in our DFT code (5 atoms): 14 s on 16 vCPUs (AMD EPYC).", "HSE06 band edges of Bi₂Te₃ over the zone, without and with spin–orbit coupling, each started from r²SCAN, in our DFT code (5 atoms): 174 s on 16 vCPUs (Intel Xeon)."]}